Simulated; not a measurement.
{"material": "R-3 CrI₃(0001) on P6₃mc CdS(10-10)", "family": "junctions of semiconductors and insulators", "design": {"substrate": "CdS", "film": "CrI3", "fit": 1}, "method": "One abrupt interface between two stoichiometric slabs in vacuum, at 0 K, with the film strained to the substrate. Indices are on the axes of each space group's standard setting. Each crystal was relaxed beforehand in r²SCAN+rVV10 in VASP. The learned potential PET-MAD ranked its faces and endings, and with D3 chose the arrangement, and but for magnetic metals and some other magnets set the film's thinning and inner displacements and each slab's far face, which DFT holds as they are. r²SCAN+rVV10 in our DFT code (PAW, 480 eV, dipole correction) relaxed up to 6 Å on each side of the interface, and the same atoms of each slab alone, for up to three pairs of endings. The values are those of the pair with the highest work of separation less the cost of its two cuts, which is the potential's less what the bare slabs gain in DFT. Band edges are those of the unstrained bulk crystals in HSE06, plus any spin–orbit shift from r²SCAN in VASP, lined up by the atoms' potentials in each slab's middle, and followed to the interface along any field there.", "check_against_measurements": {"summary": "The valence offsets were compared with published measurements on 103 pairs, whatever face was measured, and the conduction offsets on 40, many of them derived from measured gaps. They were 0.91 and 0.93 eV off (root mean square). Half of the valence offsets were within 0.38 eV, but 19 missed by over 1 eV, and the worst by 3.9 eV. Sorted afterwards, those with a face that is said to be made neutral by a partly filled plane, or with a warning of a field, did no better than predicting no change, and those with a gap of over 6 eV were about 1.2 eV off. The work and the dipole are unchecked. About a fifth of the library was added after this comparison: most of its magnets, ordered alloys and semimetals, every crystal of over 24 atoms, and those with Pr, Nd or a noble gas.", "properties": {"valence offset": {"bar": "missed, with a mean error in a change of 0.92 eV, against a bar of 0.35 and 1.76 for predicting no change", "least_change_taken_as_resolved": "0.95 eV"}, "conduction offset": {"bar": "missed, with a mean error in a change of 0.70 eV, against a bar of 0.35 and 1.42 for predicting no change", "least_change_taken_as_resolved": "0.95 eV"}}}, "known_limit": "Our DFT code often warns that a k-mesh, which is shifted off Γ, lacks the crystal's symmetry. For 107 bulk crystals with that warning, the HSE06 gaps were within 0.1 eV of VASP's. Its effect on the slabs is untested.", "warnings": ["HSE06 can miss a magnet's gap by over 1 eV. It makes those of iron(III)'s and chromium(III)'s oxides too wide, and those of manganese(II)'s compounds too narrow.", "Nothing tests how far the two crystals would react in time, or whether this interface could be grown. Other faces, endings or oxygen contents can give very different values."], "substrate": {"formula": "CdS", "space_group": "P6_3mc", "lattice_lengths_A": [4.149, 4.149, 6.761], "face": "(10-10)", "cells_in_the_ending": 1, "outer_planes_before_relaxing": "CdS, CdS at 1.2 Å", "on_the_relaxed_bare_face": "each element's outermost atom lies at a depth of 0.0 Å for S and 0.8 Å for Cd", "hse06_gap_eV": 2.19, "r2scan_rvv10_gap_without_spin_orbit_coupling_eV": 1.59, "spin_orbit_coupling_included": true, "bare_ionisation_energy_eV": 6.74, "bare_electron_affinity_eV": 4.55}, "film": {"formula": "CrI3", "space_group": "R-3", "lattice_lengths_A": [6.891, 6.891, 19.985], "face": "(0001)", "cells_in_the_ending": 1, "outer_planes_before_relaxing": "I₃, Cr₂ at 1.6 Å", "on_the_relaxed_bare_face": "each element's outermost atom lies at a depth of 0.0 Å for I and 1.6 Å for Cr", "note": "The lattice lengths are the unstrained crystal's, and the bare levels the strained film's.", "hse06_gap_eV": 1.48, "r2scan_rvv10_gap_without_spin_orbit_coupling_eV": 1.33, "spin_orbit_coupling_included": true, "bare_ionisation_energy_eV": 5.99, "bare_electron_affinity_eV": 4.51}, "fit": "2 cells of CrI₃(0001) on 3 of CdS(10-10), with [11-20] along [0001], in 84.2 Å² and 136 atoms; the film is strained by +4.3% and −1.9% in the plane and −1.3% along its normal", "values": {"valence_offset_eV": 0.2, "conduction_offset_eV": -0.51, "work_of_separation_J_per_m2": 0.27, "shortest_distance_across_A": 3.46, "interface_dipole_eV": -0.55, "alignment": "straddling (type I), with the lower conduction edge in CrI₃ and the higher valence edge in CrI₃"}, "standard_errors": {}, "definitions": {"valence_offset_eV": "The film's valence edge less the substrate's.", "conduction_offset_eV": "The film's conduction edge less the substrate's.", "work_of_separation_J_per_m2": "The energy to part the interface into two relaxed slabs, with the film still strained.", "shortest_distance_across_A": "The shortest distance between an atom of the substrate and one of the film.", "interface_dipole_eV": "How far joining raises the film's levels against the substrate's, from where a common vacuum level puts them."}, "search": ["the learned potential PET-MAD, with D3's dispersion, relaxed 32 placings, and has a work of separation of 0.23 J/m² for this one", "CdS ends, before relaxing and in one cell of its face, in CdS, CdS at 1.2 Å", "CrI₃ ends, before relaxing and in one cell of its face, in I₃, Cr₂ at 1.6 Å", "the potential has no spin, and was given Al in place of Cr", "in the search, magnetic CrI₃ kept its bulk's structure throughout"], "other_endings": [], "bonding": "shortest distance across 3.46 Å (I–Cd, the film's atom first); contacts within 1.17 times their covalent radii and 0.7 Å of both atoms' shortest: none", "magnetism": ["bulk CrI₃ is ferromagnetic, with 3.2 µB on Cr and 3.0 µB for each formula unit, which came lowest from 8 collinear starts in VASP's r²SCAN before it was relaxed, by 2 meV for each magnetic atom; longer and non-collinear orders weren't tried, and the real crystal's may differ", "in our DFT code's spheres, which differ from VASP's, its magnetic atoms nearest the interface have 3.1 µB on Cr, against 3.1 µB on Cr at the bare face; inside the slab they have 3.1 µB on Cr", "CrI₃'s spin–orbit shifts are for one arbitrary direction of its spins", "with spins started as in the bulk, the joined cell has 48.0 µB, and its parts 48.0"], "moments_of_the_structures_atoms_bohr_magnetons": [-0.0, 0.0, 0.0, -0.0, 0.0, -0.0, 0.0, -0.0, 0.0, -0.0, 0.0, -0.0, -0.0, -0.0, -0.0, -0.0, -0.0, -0.0, -0.0, -0.0, -0.0, -0.0, -0.0, -0.01, -0.0, 0.0, 0.0, -0.0, 0.0, -0.0, 0.0, -0.0, 0.0, -0.0, 0.0, -0.0, -0.0, -0.0, 0.0, -0.0, -0.0, -0.0, 0.0, -0.0, -0.0, -0.0, -0.0, -0.01, -0.0, 0.0, 0.0, -0.0, 0.0, -0.0, 0.0, -0.0, 0.0, -0.0, 0.0, -0.0, -0.0, -0.0, -0.0, -0.0, -0.0, -0.0, 0.0, -0.0, -0.0, -0.0, -0.0, -0.01, -0.07, -0.08, -0.07, 3.06, 3.06, -0.07, -0.08, -0.07, -0.07, -0.08, -0.07, 3.06, 3.06, -0.07, -0.08, -0.07, -0.07, -0.08, -0.07, 3.06, 3.06, -0.07, -0.09, -0.07, -0.07, -0.07, -0.08, 3.08, 3.06, -0.07, -0.08, -0.08, -0.07, -0.08, -0.07, 3.06, 3.06, -0.07, -0.08, -0.07, -0.07, -0.08, -0.07, 3.06, 3.06, -0.07, -0.08, -0.07, -0.07, -0.08, -0.07, 3.06, 3.06, -0.07, -0.08, -0.07, -0.08, -0.08, -0.07, 3.06, 3.08, -0.08, -0.07, -0.07], "structure": {"cell_A": [[0.0, 6.761, 0.0], [-12.448, 0.0, 0.0], [0.0, 0.0, 60.48]], "symbols": "Cd S Cd S Cd S Cd S Cd S Cd S Cd S Cd S Cd S Cd S Cd S Cd S Cd S Cd S Cd S Cd S Cd S Cd S Cd S Cd S Cd S Cd S Cd S Cd S Cd S Cd S Cd S Cd S Cd S Cd S Cd S Cd S Cd S Cd S Cd S Cd S I I I Cr Cr I I I I I I Cr Cr I I I I I I Cr Cr I I I I I I Cr Cr I I I I I I Cr Cr I I I I I I Cr Cr I I I I I I Cr Cr I I I I I I Cr Cr I I I", "substrate_atoms": 72, "positions_from_the_learned_potential_A": [[-6.22, 6.3, 8.4], [-6.22, 4.02, 7.65], [-8.3, 3.36, 8.89], [-8.3, 0.77, 9.03], [-4.15, 6.71, 11.45], [-4.15, 4.18, 11.35], [-6.22, 3.38, 12.58], [-6.22, 0.84, 12.58], [-6.22, 0.0, 14.97], [-6.22, 4.22, 14.97], [-8.3, 3.38, 16.17], [-8.3, 0.84, 16.17], [-4.15, 0.0, 18.57], [-4.15, 4.22, 18.57], [-6.22, 3.38, 19.76], [-6.22, 0.84, 19.76], [-6.22, 0.0, 22.16], [-6.22, 4.22, 22.16], [-8.3, 3.36, 23.32], [-8.3, 0.82, 23.34], [-4.13, 6.75, 25.78], [-4.14, 4.16, 25.75], [-6.21, 2.97, 26.45], [-6.22, 0.62, 26.99], [-2.07, 6.3, 8.4], [-2.07, 4.02, 7.65], [-4.15, 3.36, 8.89], [-4.15, 0.77, 9.03], [-12.45, 6.71, 11.45], [-12.45, 4.18, 11.35], [-2.07, 3.38, 12.58], [-2.07, 0.84, 12.58], [-2.07, 0.0, 14.97], [-2.07, 4.22, 14.97], [-4.15, 3.38, 16.17], [-4.15, 0.84, 16.17], [-0.0, 0.0, 18.57], [-0.0, 4.22, 18.57], [-2.07, 3.38, 19.76], [-2.07, 0.84, 19.76], [-2.07, 0.0, 22.16], [-2.07, 4.22, 22.16], [-4.15, 3.36, 23.32], [-4.15, 0.82, 23.35], [-0.01, 6.75, 25.78], [-0.01, 4.16, 25.75], [-2.07, 2.98, 26.51], [-2.07, 0.62, 27.04], [-10.37, 6.3, 8.4], [-10.37, 4.02, 7.65], [-12.45, 3.36, 8.89], [-12.45, 0.77, 9.03], [-8.3, 6.71, 11.45], [-8.3, 4.18, 11.35], [-10.37, 3.38, 12.58], [-10.37, 0.84, 12.58], [-10.37, 0.0, 14.97], [-10.37, 4.22, 14.97], [-12.45, 3.38, 16.17], [-12.45, 0.84, 16.17], [-8.3, 0.0, 18.57], [-8.3, 4.22, 18.57], [-10.37, 3.38, 19.76], [-10.37, 0.84, 19.76], [-10.37, 0.0, 22.16], [-10.37, 4.22, 22.16], [-0.0, 3.36, 23.32], [-0.0, 0.82, 23.35], [-8.29, 6.75, 25.76], [-8.3, 4.16, 25.75], [-10.38, 2.97, 26.45], [-10.37, 0.62, 26.99], [-12.34, 2.35, 52.83], [-8.29, 2.16, 52.83], [-10.48, 5.72, 52.83], [-10.37, 1.15, 51.3], [-12.45, 4.54, 51.29], [-10.48, 3.34, 49.75], [-8.3, 0.15, 49.75], [-12.33, 6.73, 49.75], [-8.19, 2.35, 46.26], [-10.36, 5.54, 46.26], [-6.34, 5.72, 46.26], [-6.22, 1.15, 44.72], [-8.3, 4.54, 44.71], [-6.33, 3.34, 43.18], [-10.38, 3.53, 43.18], [-8.18, 6.73, 43.18], [-10.26, 5.73, 39.69], [-12.44, 2.16, 39.69], [-8.41, 2.34, 39.69], [-8.3, 4.54, 38.15], [-10.37, 1.15, 38.14], [-8.4, 6.72, 36.6], [-6.23, 3.53, 36.6], [-10.26, 3.35, 36.6], [-12.34, 2.35, 33.11], [-8.29, 2.16, 33.11], [-10.48, 5.72, 33.11], [-10.37, 1.15, 31.58], [-12.45, 4.54, 31.56], [-10.48, 3.34, 30.03], [-8.3, 0.15, 30.03], [-12.33, 6.73, 30.03], [-6.11, 5.73, 52.83], [-2.07, 5.54, 52.83], [-4.26, 2.34, 52.83], [-4.15, 4.54, 51.3], [-6.22, 1.15, 51.29], [-4.25, 6.72, 49.75], [-2.08, 3.53, 49.75], [-6.11, 3.35, 49.75], [-1.96, 5.73, 46.26], [-4.14, 2.16, 46.26], [-0.11, 2.34, 46.26], [-12.45, 4.54, 44.72], [-2.07, 1.15, 44.71], [-0.1, 6.72, 43.18], [-4.15, 0.15, 43.18], [-1.96, 3.35, 43.18], [-4.04, 2.35, 39.69], [-6.21, 5.54, 39.69], [-2.19, 5.72, 39.69], [-2.07, 1.15, 38.15], [-4.15, 4.54, 38.14], [-2.18, 3.34, 36.6], [-0.0, 0.15, 36.6], [-4.03, 6.73, 36.6], [-6.11, 5.73, 33.11], [-2.07, 5.54, 33.11], [-4.26, 2.34, 33.11], [-4.15, 4.54, 31.58], [-6.22, 1.15, 31.56], [-4.25, 6.72, 30.03], [-2.08, 3.53, 30.03], [-6.11, 3.35, 30.03]], "relaxed_positions_A": [[-6.22, 6.3, 8.4], [-6.22, 4.02, 7.65], [-8.3, 3.36, 8.89], [-8.3, 0.77, 9.03], [-4.15, 6.71, 11.45], [-4.15, 4.18, 11.35], [-6.22, 3.38, 12.58], [-6.22, 0.84, 12.58], [-6.22, 0.0, 14.97], [-6.22, 4.22, 14.97], [-8.3, 3.38, 16.17], [-8.3, 0.84, 16.17], [-4.15, 0.0, 18.57], [-4.15, 4.22, 18.57], [-6.22, 3.38, 19.76], [-6.22, 0.84, 19.76], [-6.22, 0.0, 22.16], [-6.22, 4.22, 22.16], [-8.3, 3.37, 23.33], [-8.3, 0.83, 23.34], [-4.13, 6.75, 25.79], [-4.14, 4.16, 25.76], [-6.22, 2.99, 26.52], [-6.23, 0.62, 26.99], [-2.07, 6.3, 8.4], [-2.07, 4.02, 7.65], [-4.15, 3.36, 8.89], [-4.15, 0.77, 9.03], [-12.45, 6.71, 11.45], [-12.45, 4.18, 11.35], [-2.07, 3.38, 12.58], [-2.07, 0.84, 12.58], [-2.07, 0.0, 14.97], [-2.07, 4.22, 14.97], [-4.15, 3.38, 16.17], [-4.15, 0.84, 16.17], [0.0, 0.0, 18.57], [0.0, 4.22, 18.57], [-2.07, 3.38, 19.76], [-2.07, 0.84, 19.76], [-2.07, 0.0, 22.16], [-2.07, 4.22, 22.16], [-4.15, 3.36, 23.33], [-4.15, 0.82, 23.36], [-0.02, 6.75, 25.79], [-0.01, 4.16, 25.76], [-2.08, 3.0, 26.57], [-2.07, 0.62, 27.08], [-10.37, 6.3, 8.4], [-10.37, 4.02, 7.65], [-12.45, 3.36, 8.89], [-12.45, 0.77, 9.03], [-8.3, 6.71, 11.45], [-8.3, 4.18, 11.35], [-10.37, 3.38, 12.58], [-10.37, 0.84, 12.58], [-10.37, 0.0, 14.97], [-10.37, 4.22, 14.97], [-12.45, 3.38, 16.17], [-12.45, 0.84, 16.17], [-8.3, 0.0, 18.57], [-8.3, 4.22, 18.57], [-10.37, 3.38, 19.76], [-10.37, 0.84, 19.76], [-10.37, 0.0, 22.16], [-10.37, 4.22, 22.16], [-0.0, 3.36, 23.33], [-0.0, 0.82, 23.36], [-8.3, 6.75, 25.75], [-8.3, 4.16, 25.77], [-10.38, 2.99, 26.52], [-10.37, 0.61, 26.99], [-12.35, 2.28, 52.84], [-8.3, 2.09, 52.84], [-10.49, 5.65, 52.84], [-10.38, 1.09, 51.3], [-12.45, 4.47, 51.29], [-10.49, 3.28, 49.75], [-8.31, 0.08, 49.75], [-12.34, 6.67, 49.75], [-8.2, 2.28, 46.26], [-10.37, 5.47, 46.26], [-6.34, 5.65, 46.26], [-6.23, 1.09, 44.73], [-8.3, 4.47, 44.72], [-6.34, 3.28, 43.18], [-10.39, 3.46, 43.18], [-8.19, 6.67, 43.18], [-10.27, 5.66, 39.69], [-12.45, 2.09, 39.69], [-8.42, 2.27, 39.69], [-8.3, 4.47, 38.15], [-10.38, 1.09, 38.14], [-8.41, 6.66, 36.61], [-6.24, 3.46, 36.61], [-10.27, 3.29, 36.61], [-12.28, 2.33, 33.11], [-8.29, 2.17, 33.08], [-10.53, 5.69, 33.12], [-10.34, 1.14, 31.55], [-12.46, 4.55, 31.55], [-10.53, 3.39, 29.96], [-8.3, 0.18, 30.02], [-12.3, 6.75, 30.02], [-6.12, 5.66, 52.84], [-2.07, 5.47, 52.84], [-4.27, 2.27, 52.84], [-4.16, 4.47, 51.3], [-6.23, 1.09, 51.29], [-4.26, 6.66, 49.75], [-2.09, 3.46, 49.75], [-6.12, 3.29, 49.75], [-1.97, 5.66, 46.26], [-4.15, 2.09, 46.26], [-0.12, 2.27, 46.26], [-12.45, 4.47, 44.73], [-2.08, 1.09, 44.72], [-0.11, 6.66, 43.18], [-4.16, 0.08, 43.18], [-1.97, 3.29, 43.18], [-4.05, 2.28, 39.69], [-6.22, 5.47, 39.69], [-2.19, 5.65, 39.69], [-2.08, 1.09, 38.15], [-4.16, 4.47, 38.14], [-2.19, 3.28, 36.61], [-0.01, 0.08, 36.61], [-4.04, 6.67, 36.61], [-6.07, 5.71, 33.12], [-2.07, 5.53, 33.1], [-4.32, 2.33, 33.11], [-4.13, 4.56, 31.56], [-6.25, 1.15, 31.54], [-4.28, 6.76, 30.02], [-2.08, 3.53, 29.99], [-6.06, 3.4, 29.96]], "largest_force_eV_per_A": 0.029}, "run_times": ["structure search with the learned potential PET-MAD and D3 (136 atoms): 136 s on 16 vCPUs (Intel Xeon).", "r²SCAN+rVV10 potentials and edges of a bulk crystal in our DFT code, 2 runs (4 to 8 atoms): 5 to 17 s each on 16 vCPUs (AMD EPYC, Intel Xeon).", "HSE06 band edges of a bulk crystal in our DFT code, 2 runs (4 to 8 atoms): 21 to 23 s each on 16 vCPUs (AMD EPYC, Intel Xeon).", "r²SCAN+rVV10 relaxation of a slab in our DFT code (136 atoms): 2,114 s on 60 vCPUs (Intel Xeon).", "r²SCAN+rVV10 single point of a slab in our DFT code (136 atoms): 199 s on 60 vCPUs (Intel Xeon).", "r²SCAN+rVV10 relaxation of a slab in our DFT code, 2 runs (64 to 72 atoms): 46 to 657 s each on 16 vCPUs (AMD EPYC, Intel Xeon).", "r²SCAN+rVV10 single point of a slab in our DFT code, 2 runs (64 to 72 atoms): 55 to 119 s each on 16 vCPUs (Intel Xeon)."]}